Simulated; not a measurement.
{"series": "Adsorption of MoO2Cl2 on anatase TiO₂(001)", "what_changes": "how the surface is ended", "about": "These values are gathered from the members' own records, and the series may have further members that aren't given here. A pair of members is compared in the methods that have both. The methods disagree on it if two put it in opposite orders, each by more than any stated margin, and it's otherwise too close to tell if one is within that margin. Signs are counted likewise. A percentage is null where the mean size is within the margin. Agreement between methods doesn't show that they're right.", "quantities": [{"quantity": "adsorption energy, in eV", "methods_and_checks": ["Plane-wave PAW DFT, with one adsorbate in a periodic slab's cell. A learned potential proposed the poses, r²SCAN+rVV10 relaxed the best, and the other functionals took its lowest structure, which they relaxed again on metals and left as it was elsewhere, so another form may be lower in them. Each value is for the lowest structure found in which the adsorbate stays whole, counted from the clean slab and the free adsorbate, and is negative for binding. A member that reacted in every start, or in effect in its lowest structure, is missing. Reactions weren't searched for and no barrier was calculated, so a member with no remark on a lower product may be only metastable too. Members can also differ in their cell, as each one's coverage shows, and unlike surfaces in their slab's thickness and in how fully they're ended."], "members": [{"member": "bare anatase TiO₂(001)", "note": "0.8 per nm²; O bonded to the surface's Ti at 1.83 Å, with 2 Mo–Cl bonds much stretched, with 1 Ti–O bond of the slab opened; counted from a metastable form of the clean slab; its class is unchecked against measurements; its own record has a doubt", "r²SCAN+rVV10": -3.67, "rev-vdW-DF2": -3.03, "RPBE-D3": -2.67, "HSE06-D3": -3.79, "ωB97M-V": -3.4}, {"member": "fluorinated anatase TiO₂(001), with 4.7 terminal F per nm²", "note": "0.8 per nm²; O bonded to the surface's Ti at 2.00 Å; its class is unchecked against measurements", "r²SCAN+rVV10": -1.45, "rev-vdW-DF2": -1.05, "RPBE-D3": -0.86, "HSE06-D3": -1.49, "ωB97M-V": -1.36}, {"member": "hydroxylated anatase TiO₂(001), with 4.7 terminal OH per nm²", "note": "0.8 per nm²; Mo bonded to the surface's O at 1.93 Å; its class is unchecked against measurements; its own record has a doubt", "r²SCAN+rVV10": -1.28, "rev-vdW-DF2": -0.88, "RPBE-D3": -0.74, "HSE06-D3": -1.35, "ωB97M-V": -1.23}], "agreement": {"margin": 0.05, "all methods": {"on_each_member's_sign": {"agree": 3, "disagree": 0}, "on_each_pair's_order": {"agree": 3, "disagree": 0}}, "rev-vdW-DF2 against r²SCAN+rVV10": {"on_each_member's_sign": {"agree": 3, "disagree": 0}, "on_each_pair's_order": {"agree": 3, "disagree": 0}, "mean_difference": 0.48, "mean_absolute_difference_as_percent_of_the_mean_size": 22.5, "mean_absolute_difference_in_changes_between_members_as_percent_of_their_mean_size": 10.0}, "RPBE-D3 against r²SCAN+rVV10": {"on_each_member's_sign": {"agree": 3, "disagree": 0}, "on_each_pair's_order": {"agree": 3, "disagree": 0}, "mean_difference": 0.71, "mean_absolute_difference_as_percent_of_the_mean_size": 33.3, "mean_absolute_difference_in_changes_between_members_as_percent_of_their_mean_size": 19.2}, "HSE06-D3 against r²SCAN+rVV10": {"on_each_member's_sign": {"agree": 3, "disagree": 0}, "on_each_pair's_order": {"agree": 3, "disagree": 0}, "mean_difference": -0.0767, "mean_absolute_difference_as_percent_of_the_mean_size": 3.6, "mean_absolute_difference_in_changes_between_members_as_percent_of_their_mean_size": 3.3}, "ωB97M-V against r²SCAN+rVV10": {"on_each_member's_sign": {"agree": 3, "disagree": 0}, "on_each_pair's_order": {"agree": 3, "disagree": 0}, "mean_difference": 0.137, "mean_absolute_difference_as_percent_of_the_mean_size": 6.4, "mean_absolute_difference_in_changes_between_members_as_percent_of_their_mean_size": 9.2}}}]}